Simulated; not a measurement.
{"material": "P6₃/mmc Pt₂B(0001) on Pca2₁ HfO₂(210)", "family": "metals on semiconductors and insulators", "design": {"substrate": "HfO2 Pca2_1", "film": "Pt2B", "fit": 1}, "method": "One abrupt interface between two stoichiometric slabs in vacuum, at 0 K, with the film strained to the substrate. Indices are on the axes of each space group's standard setting. Each crystal was relaxed beforehand in r²SCAN+rVV10 in VASP. The learned potential PET-MAD ranked its faces and endings, and with D3 chose the arrangement, and but for magnetic metals and some other magnets set the film's thinning and inner displacements and each slab's far face, which DFT holds as they are. r²SCAN+rVV10 in our DFT code (PAW, 480 eV, dipole correction) relaxed up to 6 Å on each side of the interface, and the same atoms of each slab alone, for up to three pairs of endings. The values are those of the pair with the highest work of separation less the cost of its two cuts, which is the potential's less what the bare slabs gain in DFT. Band edges are those of the unstrained bulk crystals in HSE06, plus any spin–orbit shift from r²SCAN in VASP, lined up by the atoms' potentials in each slab's middle, and followed to the interface along any field there.", "check_against_measurements": {"summary": "The barriers were compared with published measurements on 249 pairs, whatever face was measured and with a pair's two barriers related by its measured gap, and were 0.45 eV off for electrons and 0.53 for holes (root mean square), with the largest misses on wide gaps. Their differences between two substrates under one metal beat predicting none, though for electrons only narrowly without the gaps of over 5 eV, but those between two metals on one substrate didn't: they were 0.44 eV off against 0.38, though 70% of those measured at 0.2 eV or more had the right sign. The works were compared with those of 62 pairs, mostly from liquid drops on ceramics or glass and then raised by 28% (the median by which the solid metals' calculated surface energies exceed their liquids' measured surface tensions), and were 0.76 J/m² too high on average, most of all on nitrides, SiC and diamond, and their differences were worse than predicting none (1.04 against 0.54 J/m²). The dipole is unchecked. Where two metals' barriers were calculated to differ by 0.65 eV or more, the measured difference was typically a third of that, so a ranking of metals is the calculation's, and may not hold in real contacts. The 25 electron barriers that were calculated at 0.6 eV or less, with 1.5 eV or more for holes, were 0.5 eV too low on average. About a fifth of the library was added after this comparison: most of its magnets, ordered alloys and semimetals, every crystal of over 24 atoms, and those with Pr, Nd or a noble gas. Eleven electron barriers with those metals, seven of them Cr's, were then 0.77 eV off, or 0.43 without Cr on BN, which was 2.2 eV too low. Three more were stopped unfinished.", "properties": {"electron barrier": {"bar": "missed, with an error in a change of substrate of 0.63 eV, against a bar of 0.40 and 1.31 for predicting no change", "least_change_taken_as_resolved": "0.65 eV"}, "hole barrier": {"bar": "missed, with an error in a change of substrate of 0.80 eV, against a bar of 0.40 and 1.71 for predicting no change", "least_change_taken_as_resolved": "0.8 eV"}}, "failed": {"a barrier's change between two metals on one substrate": "an error of 0.44 eV, against a bar of 0.40 and 0.38 for predicting no change", "work of separation": "an error in a change of 1.04 J/m², against a bar of 0.45 and 0.54 for predicting no change"}}, "known_limit": "Against measurements of liquid metals on crystals with a gap, this method's works of separation did worse than predicting no change. They are those of ideal, clean faces, and can be many times the measured ones, above all on diamond, SiC and nitrides.", "warnings": ["Nothing tests how far the two crystals would react in time, or whether this interface could be grown. Other faces, endings or oxygen contents can give very different values."], "substrate": {"formula": "HfO2", "space_group": "Pca2_1", "lattice_lengths_A": [5.223, 5.015, 5.037], "face": "(210)", "cells_in_the_ending": 1, "outer_planes_before_relaxing": "HfO, HfO at 0.3 Å, O₃ at 0.7 Å, O₂ at 1.1 Å", "on_the_relaxed_bare_face": "each element's outermost atom lies at a depth of 0.0 Å for O and 0.7 Å for Hf", "hse06_gap_eV": 6.04, "r2scan_rvv10_gap_without_spin_orbit_coupling_eV": 4.95, "spin_orbit_coupling_included": true, "bare_ionisation_energy_eV": 7.77, "bare_electron_affinity_eV": 1.72}, "film": {"formula": "Pt2B", "space_group": "P6_3/mmc", "lattice_lengths_A": [2.923, 2.923, 10.326], "face": "(0001)", "cells_in_the_ending": 1, "outer_planes_before_relaxing": "Pt, B at 1.4 Å, Pt at 2.8 Å", "on_the_relaxed_bare_face": "each element's outermost atom lies at a depth of 0.0 Å for Pt and 1.4 Å for B", "note": "The lattice lengths are the unstrained crystal's, and the bare levels the strained film's.", "bare_work_function_eV": 5.44}, "fit": "8 cells of Pt₂B(0001) on 1 of HfO₂(210), with [1-100] along [001], in 57.0 Å² and 168 atoms; the film is strained by −0.5% and −3.3% in the plane and +2.3% along its normal", "values": {"electron_barrier_eV": 3.05, "hole_barrier_eV": 2.99, "work_of_separation_J_per_m2": 1.38, "shortest_distance_across_A": 2.05, "interface_dipole_eV": 0.67}, "standard_errors": {}, "definitions": {"electron_barrier_eV": "The substrate's conduction edge less the Fermi level.", "hole_barrier_eV": "The Fermi level less the substrate's valence edge.", "work_of_separation_J_per_m2": "The energy to part the interface into two relaxed slabs, with the film still strained.", "shortest_distance_across_A": "The shortest distance between an atom of the substrate and one of the film.", "interface_dipole_eV": "How far joining raises the film's levels against the substrate's, from where a common vacuum level puts them."}, "search": ["the learned potential PET-MAD, with D3's dispersion, relaxed 32 placings, and has a work of separation of 1.33 J/m² for this one", "HfO₂ ends, before relaxing and in one cell of its face, in HfO, HfO at 0.3 Å, O₃ at 0.7 Å, O₂ at 1.1 Å", "Pt₂B ends, before relaxing and in one cell of its face, in Pt, B at 1.4 Å, Pt at 2.8 Å"], "other_endings": [], "bonding": "shortest distance across 2.05 Å (Pt–O, the film's atom first); contacts within 1.17 times their covalent radii and 0.7 Å of both atoms' shortest: Pt–O 3.5 per nm² at 2.05–2.06 Å, Pt–Hf 7.0 per nm² at 2.84–3.26 Å", "structure": {"cell_A": [[5.037, 0.0, 0.0], [0.0, 11.308, 0.0], [0.0, 0.0, 48.0]], "symbols": "O Hf Hf O O O O O O Hf Hf O O Hf Hf O O O O O O Hf Hf O O Hf Hf O O O O O O Hf Hf O O Hf Hf O O O O O O Hf Hf O O Hf Hf O O O O O O Hf Hf O O Hf Hf O O O O O O Hf Hf O O Hf Hf O O O O O O Hf Hf O O Hf Hf O O O O O O Hf Hf O Pt B Pt Pt B Pt Pt B Pt Pt B Pt Pt B Pt Pt B Pt Pt B Pt Pt B Pt Pt B Pt Pt B Pt Pt B Pt Pt B Pt Pt B Pt Pt B Pt Pt B Pt Pt B Pt Pt B Pt Pt B Pt Pt B Pt Pt B Pt Pt B Pt Pt B Pt Pt B Pt Pt B Pt", "substrate_atoms": 96, "positions_from_the_learned_potential_A": [[0.89, 6.33, 7.25], [2.06, 5.0, 8.08], [0.14, 10.59, 7.92], [1.14, 0.82, 7.25], [1.35, 8.99, 8.03], [3.92, 8.88, 8.19], [0.92, 3.38, 8.22], [3.43, 3.36, 8.29], [3.42, 0.03, 8.61], [2.26, 1.74, 8.64], [0.12, 7.4, 8.76], [3.45, 6.15, 8.96], [0.9, 10.84, 9.73], [2.62, 9.5, 9.62], [4.83, 3.63, 9.91], [0.98, 5.5, 9.77], [1.15, 2.04, 10.34], [3.68, 1.97, 10.54], [1.32, 8.01, 10.46], [3.85, 7.97, 10.65], [3.19, 4.41, 10.96], [2.59, 6.34, 10.99], [4.98, 0.49, 11.31], [3.27, 10.61, 11.26], [0.64, 3.85, 11.98], [2.44, 2.75, 12.04], [0.01, 8.21, 12.33], [0.72, 10.09, 12.34], [1.26, 6.49, 12.64], [3.78, 6.42, 12.79], [1.26, 1.2, 12.83], [3.78, 1.12, 12.97], [3.21, 8.82, 13.25], [2.52, 10.73, 13.28], [0.0, 4.92, 13.58], [3.21, 3.81, 13.59], [0.69, 8.25, 14.35], [2.52, 7.14, 14.35], [0.0, 1.33, 14.66], [0.69, 3.24, 14.68], [1.26, 10.94, 14.96], [3.78, 10.86, 15.1], [1.26, 5.64, 15.15], [3.78, 5.57, 15.29], [3.21, 1.96, 15.57], [2.52, 3.87, 15.59], [0.0, 9.37, 15.9], [3.21, 8.26, 15.9], [0.69, 1.39, 16.66], [2.52, 0.28, 16.67], [0.0, 5.78, 16.97], [0.69, 7.69, 17.0], [1.26, 4.08, 17.28], [3.78, 4.0, 17.42], [1.26, 10.09, 17.46], [3.78, 10.02, 17.61], [3.21, 6.41, 17.88], [2.52, 8.32, 17.91], [0.0, 2.51, 18.21], [3.21, 1.4, 18.22], [0.69, 5.84, 18.98], [2.52, 4.73, 18.99], [0.0, 10.23, 19.29], [0.69, 0.83, 19.31], [1.26, 8.53, 19.59], [3.78, 8.45, 19.73], [1.26, 3.23, 19.78], [3.78, 3.16, 19.96], [3.24, 10.86, 20.24], [2.52, 1.45, 20.22], [5.0, 6.92, 20.52], [3.21, 5.79, 20.59], [0.74, 10.32, 21.31], [2.49, 9.17, 21.28], [0.04, 3.35, 21.6], [0.72, 5.24, 21.62], [1.3, 1.71, 21.91], [3.81, 1.61, 22.05], [1.21, 7.68, 22.06], [3.72, 7.6, 22.23], [3.46, 4.1, 22.82], [2.41, 5.96, 22.63], [0.02, 0.12, 22.9], [3.34, 10.12, 22.9], [0.86, 3.48, 23.64], [2.58, 2.25, 23.67], [4.88, 7.85, 23.89], [0.83, 9.64, 24.01], [1.02, 6.26, 24.23], [3.57, 6.21, 24.35], [1.32, 0.79, 24.3], [3.8, 0.72, 24.49], [3.56, 8.75, 25.24], [2.53, 10.46, 24.77], [4.74, 4.67, 24.74], [3.28, 3.31, 25.29], [3.23, 5.82, 40.75], [2.37, 7.24, 39.36], [3.23, 5.83, 37.88], [2.35, 7.24, 35.47], [3.22, 5.83, 34.04], [2.35, 7.24, 32.62], [3.23, 5.85, 30.26], [2.35, 7.25, 28.74], [3.2, 5.81, 27.41], [3.23, 8.65, 40.75], [2.37, 10.06, 39.36], [3.23, 8.65, 37.88], [2.35, 10.07, 35.47], [3.22, 8.65, 34.04], [2.35, 10.07, 32.62], [3.25, 8.67, 30.09], [2.36, 10.11, 28.8], [3.3, 8.64, 27.29], [0.71, 7.23, 40.75], [4.89, 8.65, 39.36], [0.72, 7.24, 37.88], [4.87, 8.65, 35.47], [0.7, 7.24, 34.04], [4.87, 8.65, 32.62], [0.73, 7.24, 30.25], [4.97, 8.62, 28.78], [0.71, 7.23, 27.35], [3.23, 0.16, 40.75], [2.37, 1.58, 39.36], [3.23, 0.17, 37.88], [2.35, 1.59, 35.47], [3.22, 0.17, 34.04], [2.35, 1.59, 32.62], [3.26, 0.2, 30.24], [2.33, 1.59, 28.76], [3.21, 0.14, 27.42], [0.71, 10.06, 40.75], [4.89, 0.17, 39.36], [0.72, 10.07, 37.88], [4.87, 0.17, 35.47], [0.7, 10.07, 34.04], [4.87, 0.17, 32.62], [0.71, 10.07, 30.25], [4.93, 0.18, 28.79], [0.78, 10.07, 27.4], [3.23, 2.99, 40.75], [2.37, 4.41, 39.36], [3.23, 3.0, 37.88], [2.35, 4.41, 35.47], [3.22, 3.0, 34.04], [2.35, 4.41, 32.62], [3.24, 3.01, 30.12], [2.36, 4.46, 28.8], [3.19, 3.01, 27.32], [0.71, 1.58, 40.75], [4.89, 3.0, 39.36], [0.72, 1.59, 37.88], [4.87, 3.0, 35.47], [0.7, 1.59, 34.04], [4.87, 3.0, 32.62], [0.74, 1.58, 30.27], [4.92, 2.95, 28.79], [0.69, 1.59, 27.38], [0.71, 4.41, 40.75], [4.89, 5.82, 39.36], [0.72, 4.41, 37.88], [4.87, 5.83, 35.47], [0.7, 4.41, 34.04], [4.87, 5.83, 32.62], [0.71, 4.42, 30.22], [4.87, 5.88, 28.8], [0.64, 4.43, 27.41]], "relaxed_positions_A": [[0.89, 6.33, 7.25], [2.06, 5.0, 8.08], [0.14, 10.59, 7.92], [1.14, 0.82, 7.25], [1.35, 8.99, 8.03], [3.92, 8.88, 8.19], [0.92, 3.38, 8.22], [3.43, 3.36, 8.29], [3.42, 0.03, 8.61], [2.26, 1.74, 8.64], [0.12, 7.4, 8.76], [3.45, 6.15, 8.96], [0.9, 10.84, 9.73], [2.62, 9.5, 9.62], [4.83, 3.63, 9.91], [0.98, 5.5, 9.77], [1.15, 2.04, 10.34], [3.68, 1.97, 10.54], [1.32, 8.01, 10.46], [3.85, 7.97, 10.65], [3.19, 4.41, 10.96], [2.59, 6.34, 10.99], [4.98, 0.49, 11.31], [3.27, 10.61, 11.26], [0.64, 3.85, 11.98], [2.44, 2.75, 12.04], [0.01, 8.21, 12.33], [0.72, 10.09, 12.34], [1.26, 6.49, 12.64], [3.78, 6.42, 12.79], [1.26, 1.2, 12.83], [3.78, 1.12, 12.97], [3.21, 8.82, 13.25], [2.52, 10.73, 13.28], [0.0, 4.92, 13.58], [3.21, 3.81, 13.59], [0.69, 8.25, 14.35], [2.52, 7.14, 14.35], [0.0, 1.33, 14.66], [0.69, 3.24, 14.68], [1.26, 10.94, 14.96], [3.78, 10.86, 15.1], [1.26, 5.64, 15.15], [3.78, 5.57, 15.29], [3.21, 1.96, 15.57], [2.52, 3.87, 15.59], [0.0, 9.37, 15.9], [3.21, 8.26, 15.9], [0.69, 1.39, 16.66], [2.52, 0.28, 16.67], [0.0, 5.78, 16.97], [0.69, 7.69, 17.0], [1.26, 4.08, 17.28], [3.78, 4.0, 17.42], [1.26, 10.09, 17.46], [3.78, 10.02, 17.61], [3.21, 6.41, 17.88], [2.52, 8.32, 17.91], [0.0, 2.51, 18.21], [3.21, 1.4, 18.22], [0.69, 5.84, 18.98], [2.52, 4.73, 18.99], [0.0, 10.23, 19.29], [0.69, 0.83, 19.31], [1.26, 8.53, 19.59], [3.78, 8.45, 19.73], [1.26, 3.23, 19.78], [3.78, 3.16, 19.95], [3.22, 10.86, 20.22], [2.52, 1.45, 20.23], [5.0, 6.92, 20.52], [3.19, 5.8, 20.58], [0.72, 10.32, 21.3], [2.49, 9.17, 21.29], [0.04, 3.34, 21.6], [0.7, 5.24, 21.61], [1.3, 1.7, 21.9], [3.81, 1.6, 22.05], [1.2, 7.68, 22.05], [3.72, 7.59, 22.23], [3.44, 4.09, 22.79], [2.4, 5.95, 22.64], [0.01, 0.09, 22.91], [3.34, 10.1, 22.9], [0.85, 3.47, 23.63], [2.58, 2.24, 23.68], [4.86, 7.86, 23.89], [0.83, 9.63, 23.97], [1.0, 6.25, 24.2], [3.55, 6.21, 24.36], [1.3, 0.79, 24.3], [3.78, 0.7, 24.5], [3.58, 8.76, 25.25], [2.5, 10.46, 24.8], [4.73, 4.67, 24.73], [3.29, 3.3, 25.27], [3.34, 5.88, 40.75], [2.48, 7.3, 39.36], [3.34, 5.89, 37.88], [2.46, 7.3, 35.46], [3.32, 5.89, 34.04], [2.46, 7.3, 32.62], [3.34, 5.9, 30.25], [2.48, 7.32, 28.76], [3.28, 5.89, 27.37], [3.34, 8.7, 40.75], [2.48, 10.12, 39.36], [3.34, 8.71, 37.88], [2.46, 10.13, 35.46], [3.32, 8.71, 34.04], [2.46, 10.13, 32.62], [3.4, 8.72, 30.06], [2.52, 10.17, 28.82], [3.46, 8.7, 27.3], [0.82, 7.29, 40.75], [5.0, 8.71, 39.36], [0.82, 7.3, 37.88], [4.98, 8.71, 35.46], [0.81, 7.3, 34.04], [4.98, 8.71, 32.62], [0.86, 7.29, 30.26], [5.1, 8.72, 28.8], [0.84, 7.3, 27.38], [3.34, 0.22, 40.75], [2.48, 1.64, 39.36], [3.34, 0.23, 37.88], [2.46, 1.64, 35.46], [3.32, 0.23, 34.04], [2.46, 1.65, 32.62], [3.37, 0.28, 30.25], [2.43, 1.64, 28.74], [3.36, 0.22, 27.42], [0.82, 10.12, 40.75], [5.0, 0.23, 39.36], [0.82, 10.13, 37.88], [4.98, 0.23, 35.46], [0.81, 10.13, 34.04], [4.98, 0.23, 32.62], [0.85, 10.15, 30.24], [5.04, 0.23, 28.81], [0.97, 10.14, 27.4], [3.34, 3.05, 40.75], [2.48, 4.47, 39.36], [3.34, 3.06, 37.88], [2.46, 4.47, 35.46], [3.32, 3.06, 34.04], [2.46, 4.47, 32.62], [3.36, 3.07, 30.07], [2.44, 4.52, 28.77], [3.23, 3.08, 27.31], [0.82, 1.64, 40.75], [5.0, 3.06, 39.36], [0.82, 1.65, 37.88], [4.98, 3.06, 35.46], [0.81, 1.64, 34.04], [4.98, 3.06, 32.62], [0.85, 1.65, 30.26], [5.02, 3.03, 28.78], [0.77, 1.66, 27.35], [0.82, 4.46, 40.75], [5.0, 5.88, 39.36], [0.82, 4.47, 37.88], [4.98, 5.89, 35.46], [0.81, 4.47, 34.04], [4.98, 5.89, 32.62], [0.82, 4.49, 30.19], [4.96, 5.93, 28.81], [0.68, 4.5, 27.38]], "largest_force_eV_per_A": 0.062}, "run_times": ["structure search with the learned potential PET-MAD and D3 (168 atoms): 355 s on 16 vCPUs (Intel Xeon).", "r²SCAN+rVV10 potentials and edges of a bulk crystal in our DFT code (12 atoms): 10 s on 16 vCPUs (Intel Xeon).", "HSE06 band edges of a bulk crystal in our DFT code (12 atoms): 11 s on 16 vCPUs (AMD EPYC).", "r²SCAN+rVV10 relaxation of a slab in our DFT code, 3 runs (72 to 168 atoms): 140 to 3,137 s each on 16 vCPUs (AMD EPYC, Intel Xeon).", "r²SCAN+rVV10 single point of a slab in our DFT code, 3 runs (72 to 168 atoms): 140 to 731 s each on 16 vCPUs (AMD EPYC, Intel Xeon)."]}